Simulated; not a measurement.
{"formula": "CsMnN2", "space_group": "Cmce", "property": "plasma frequency and Fermi velocity", "method": {"name": "r²SCAN", "program": "The DFT code and BoltzTraP2 26.3.1", "known_error": "In our tests on 28 metals, its plasma frequencies missed the measured ones by 13% in the median and were mostly too high, most of all in the magnets Fe and FeSn, at 1.7 and 2.6 times the measured."}, "notes": ["BoltzTraP2 interpolated the bands from 5769 irreducible k-points. The sums over the Fermi surface are at 300 K, without spin–orbit coupling. The plasma frequency is Drude's, unscreened. All electrons are taken to have one mean free path λ, which isn't calculated. Correlations that make electrons heavier are left out.", "These are the figures of the magnetic order that is given, and can change much with that order.", "The remaining notes are on the crystal's structure and ground state.", "r²SCAN can give a metal moments that are too large, or that the real one lacks, and can choose the wrong order."], "caution": "Some of these results are doubtful; see the notes after them.", "values": {"plasma_frequency_eV": 1.13, "rms_fermi_velocity_1e5_m_per_s": 1.92, "resistivity_times_mean_free_path_1e-16_ohm_m2": 80.5, "lowest_plasma_frequency_eV": 0.09, "highest_plasma_frequency_eV": 1.66, "resistivity_times_mean_free_path_along_best_axis_1e-16_ohm_m2": 41.7, "resistivity_times_mean_free_path_along_worst_axis_1e-16_ohm_m2": null}, "structure": {"cell": {"a": 5.787, "b": 13.011, "c": 8.056}, "sites": [["Cs", "8f", 0, 0.1638, 0.062], ["Mn", "8f", 0, 0.0363, 0.639], ["N", "8e", 0.25, 0.4343, 0.25], ["N", "8f", 0, 0.0913, 0.436]], "relaxed_in": "r²SCAN", "starting_structure": "a guess, made by putting other elements into another crystal's structure, and relaxing or resizing it with learned potentials"}, "ground_state": {"method": "r²SCAN", "program": "dft", "energy_above_hull_meV_per_atom": 38, "magnetic_order": "antiferromagnetic"}, "notes_on_the_results": {"notes": ["The plasma frequency is 1.66 eV along a, 1.03 along c and 0.09 along b, with a root mean square of 1.13. On their own k-mesh, these sums have 0.25 states per eV and atom at the Fermi level.", "The resistivity times λ is 41.7 × 10⁻¹⁶ Ω m² along a, 75.8 along c and 8600 along b, with a harmonic mean of 80.5. A product of over 999 isn't given as a value, since it is only rough, and the k-mesh's noise can make it far too low.", "A plasma frequency under 0.2 eV may be mostly the k-mesh's noise.", "In this method it has few carriers, whose number rests on a slight overlap of the bands, so these figures are only rough.", "The remaining notes are on the crystal's structure and ground state.", "Without a U, r²SCAN may turn an insulating nitride with moments into a metal: in our tests HSE06 opened a gap of over 0.3 eV in 12 of 40 such metals."]}, "run_times": {"this_property": ["r²SCAN single point with band energies, 21 runs (16 atoms, 300 k-points, spin-polarised): from 38 s (bands at 136 k-points) to 4.0 min (bands at 700 k-points) on 16 vCPUs, summing to 33 min.", "BoltzTraP2, band interpolation and Boltzmann transport, 5 runs (16 atoms, 10 bands): from 3 s (56 irreducible k-points) to 21 s (2,100 irreducible k-points) on 4 vCPUs (AMD EPYC), summing to 38 s.", "BoltzTraP2, band interpolation and Boltzmann transport (16 atoms, 10 bands, 5,769 irreducible k-points): 1.7 min on 32 vCPUs (Intel Xeon).", "Together these used 9.8 vCPU-hours."]}}